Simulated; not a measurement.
{"formula": "CsRh2O4", "space_group": "Pmmn", "property": "Bader charges", "method": {"name": "r²SCAN, with Bader's analysis of the density", "program": "our DFT code", "known_error": "In our tests on over 100 crystals, our DFT code's and VASP's mean charges of an element differed by 0.01 e in the median, and by about 0.3 e at most, in perchlorates, where our DFT code's match a calculation with all the electrons."}, "notes": ["A Bader charge is not an oxidation state: in a salt it's usually smaller, and in an alloy it also counts how the atoms share the space.", "Our own script averages the atoms' charges, and gives any maximum of the density on a bond between two like atoms of a non-metal or metalloid to those atoms.", "Electrons between the atoms, as in an electride, count as an atom's unless the density has a maximum there."], "values": {"mean_charges_e": {"Cs": 0.88, "Rh": 1.46, "O": -0.95}, "mean_basin_volumes_Å3": {"Cs": 35.9, "Rh": 11.9, "O": 12.7}}, "structure": {"origin_choice": 2, "cell": {"a": 6.163, "b": 13.705, "c": 5.339}, "sites": [["Cs", "2a", 0.25, 0.25, 0.1311], ["Cs", "2b", 0.25, 0.75, 0.4395], ["Rh", "4c", 0, 0, 0], ["Rh", "4e", 0.25, 0.0019, 0.5008], ["O", "4e", 0.25, 0.0709, 0.8328], ["O", "4e", 0.25, 0.5678, 0.1671], ["O", "8g", 0.0027, 0.5715, 0.666]], "relaxed_in": "r²SCAN", "starting_structure": "a guess, made by putting other elements into another crystal's structure, and relaxing or resizing it with learned potentials"}, "ground_state": {"method": "r²SCAN", "program": "our DFT code", "energy_above_hull_meV_per_atom": 0, "magnetic_order": "none"}, "notes_on_the_results": {"notes": ["The basins leave out 2% of the cell, where the density is under 0.001 electrons per bohr³.", "The remaining notes are on the crystal's structure and ground state.", "The ground state's Fermi level lies about 0.3 eV below a gap of about 1.9 eV, with 4 holes between them for every 28 atoms."]}, "run_times": {"this_property": ["Our DFT code, r²SCAN single point with Bader charges (28 atoms, 210 k-points): 22 s on 16 vCPUs (Intel Xeon)."]}}